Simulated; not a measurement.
{"formula": "MnPd4Au", "space_group": "Cmmm", "property": "altermagnetism and spin splitting", "method": {"name": "r²SCAN", "program": "dft", "known_error": "Its classing of a given order agreed with a second analysis for all 137 antiferromagnets in our tests, so it is as sure as the calculated order and structure."}, "notes": ["The values leave out spin–orbit coupling.", "The remaining notes are on the crystal's structure and ground state.", "r²SCAN can give a metal moments that are too large, or that the real one lacks, and can choose the wrong order."], "values": {"is_altermagnet": false, "largest_spin_moment_within_a_sphere_μB": 4.25}, "structure": {"cell": {"a": 3.947, "b": 11.729, "c": 3.967}, "sites": [["Mn", "2a", 0, 0, 0], ["Pd", "4i", 0, 0.3347, 0], ["Pd", "4j", 0, 0.167, 0.5], ["Au", "2c", 0.5, 0, 0.5]], "relaxed_in": "r²SCAN", "starting_structure": "a guess, made by putting other elements into another crystal's structure, and relaxing or resizing it with learned potentials"}, "ground_state": {"method": "r²SCAN", "program": "dft", "energy_above_hull_meV_per_atom": 4, "magnetic_order": "antiferromagnetic"}, "notes_on_the_results": {"notes": ["In the calculated order, spins are parallel out to 3.95 Å, and opposed in all of the Mn–Mn pairs at 3.97 Å and in all at 5.60 Å. The real crystal's pattern can be another.", "It isn't an altermagnet, since a translation takes one spin's atoms to the other's, which makes the two spins' bands the same at every k-point. None of the orders that were searched is one."]}}